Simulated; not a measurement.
{"formula": "K2TlBi", "space_group": "Pbcm", "property": "plasma frequency and Fermi velocity", "method": {"name": "r²SCAN+rVV10", "program": "The DFT code and BoltzTraP2 26.3.1", "known_error": "In our tests on 28 metals, its plasma frequencies missed the measured ones by 13% in the median and were mostly too high, most of all in the magnets Fe and FeSn, at 1.7 and 2.6 times the measured."}, "notes": ["BoltzTraP2 interpolated the bands from 165 irreducible k-points. The sums over the Fermi surface are at 300 K, without spin–orbit coupling. The plasma frequency is Drude's, unscreened. All electrons are taken to have one mean free path λ, which isn't calculated. Correlations that make electrons heavier are left out."], "caution": "The crystal's structure or ground state is in some doubt; see the notes after the results.", "structure": {"cell": {"a": 7.014, "b": 13.255, "c": 6.458}, "sites": [["K", "4d", 0.0759, 0.159, 0.25], ["K", "4d", 0.3263, 0.477, 0.25], ["Tl", "4c", 0.5435, 0.25, 0], ["Bi", "4d", 0.1798, 0.8903, 0.25]], "relaxed_in": "r²SCAN+rVV10", "starting_structure": "a guess, made by putting other elements into another crystal's structure, and relaxing or resizing it with learned potentials"}, "values": {"plasma_frequency_eV": 0.78, "rms_fermi_velocity_1e5_m_per_s": 1.66, "resistivity_times_mean_free_path_1e-16_ohm_m2": 158, "lowest_plasma_frequency_eV": 0.39, "highest_plasma_frequency_eV": 0.98, "resistivity_times_mean_free_path_along_best_axis_1e-16_ohm_m2": 108, "resistivity_times_mean_free_path_along_worst_axis_1e-16_ohm_m2": 383}, "ground_state": {"method": "r²SCAN+rVV10", "program": "dft", "energy_above_hull_meV_per_atom": 0, "magnetic_order": "none"}, "notes_on_the_results": {"notes": ["The plasma frequency is 0.98 eV along c, 0.83 along b and 0.39 along a, with a root mean square of 0.78. On their own k-mesh, these sums have 0.31 states per eV and atom at the Fermi level.", "The resistivity times λ is 108 × 10⁻¹⁶ Ω m² along c, 142 along b and 383 along a, with a harmonic mean of 158.", "The remaining notes are on the crystal's structure and ground state.", "Learned potentials relaxed some other structures of this formula and put them higher, and DFT didn't calculate them, so one may still be lower."]}, "run_times": {"this_property": ["r²SCAN+rVV10 single point with band energies, 5 runs (16 atoms, 72 k-points): from 23 s (bands at 36 k-points) to 66 s (bands at 320 k-points) on 16 vCPUs (Intel Xeon), summing to 3.6 min.", "BoltzTraP2, band interpolation and Boltzmann transport, 3 runs (16 atoms, 8 bands): from 3 s (36 irreducible k-points) to 3 s (165 irreducible k-points) on 4 vCPUs, summing to 9 s.", "Together these used 58 vCPU-minutes."]}}